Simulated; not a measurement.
{"material": "Pm-3m TaIr₃(110) on Fm-3m Tl₂PtCl₆(110)", "family": "metals on semiconductors and insulators", "design": {"substrate": "Tl2PtCl6", "film": "TaIr3", "fit": 1}, "method": "One abrupt interface between two stoichiometric slabs in vacuum, at 0 K, with the film strained to the substrate. Indices are on the axes of each space group's standard setting. Each crystal was relaxed beforehand in r²SCAN+rVV10 in VASP. The learned potential PET-MAD ranked its faces and endings, and with D3 chose the arrangement, and but for magnetic metals and some other magnets set the film's thinning and inner displacements and each slab's far face, which DFT holds as they are. r²SCAN+rVV10 in our DFT code (PAW, 480 eV, dipole correction) relaxed up to 6 Å on each side of the interface, and the same atoms of each slab alone, for up to three pairs of endings. The values are those of the pair with the highest work of separation less the cost of its two cuts, which is the potential's less what the bare slabs gain in DFT. Band edges are those of the unstrained bulk crystals in HSE06, plus any spin–orbit shift from r²SCAN in VASP, lined up by the atoms' potentials in each slab's middle, and followed to the interface along any field there.", "check_against_measurements": {"summary": "The barriers were compared with published measurements on 249 pairs, whatever face was measured and with a pair's two barriers related by its measured gap, and were 0.45 eV off for electrons and 0.53 for holes (root mean square), with the largest misses on wide gaps. Their differences between two substrates under one metal beat predicting none, though for electrons only narrowly without the gaps of over 5 eV, but those between two metals on one substrate didn't: they were 0.44 eV off against 0.38, though 70% of those measured at 0.2 eV or more had the right sign. The works were compared with those of 62 pairs, mostly from liquid drops on ceramics or glass and then raised by 28% (the median by which the solid metals' calculated surface energies exceed their liquids' measured surface tensions), and were 0.76 J/m² too high on average, most of all on nitrides, SiC and diamond, and their differences were worse than predicting none (1.04 against 0.54 J/m²). The dipole is unchecked. Where two metals' barriers were calculated to differ by 0.65 eV or more, the measured difference was typically a third of that, so a ranking of metals is the calculation's, and may not hold in real contacts. The 25 electron barriers that were calculated at 0.6 eV or less, with 1.5 eV or more for holes, were 0.5 eV too low on average. About a fifth of the library was added after this comparison: most of its magnets, ordered alloys and semimetals, every crystal of over 24 atoms, and those with Pr, Nd or a noble gas. Eleven electron barriers with those metals, seven of them Cr's, were then 0.77 eV off, or 0.43 without Cr on BN, which was 2.2 eV too low. Three more were stopped unfinished.", "properties": {"electron barrier": {"bar": "missed, with an error in a change of substrate of 0.63 eV, against a bar of 0.40 and 1.31 for predicting no change", "least_change_taken_as_resolved": "0.65 eV"}, "hole barrier": {"bar": "missed, with an error in a change of substrate of 0.80 eV, against a bar of 0.40 and 1.71 for predicting no change", "least_change_taken_as_resolved": "0.8 eV"}}, "failed": {"a barrier's change between two metals on one substrate": "an error of 0.44 eV, against a bar of 0.40 and 0.38 for predicting no change", "work of separation": "an error in a change of 1.04 J/m², against a bar of 0.45 and 0.54 for predicting no change"}}, "known_limit": "Against measurements of liquid metals on crystals with a gap, this method's works of separation did worse than predicting no change. They are those of ideal, clean faces, and can be many times the measured ones, above all on diamond, SiC and nitrides. Our DFT code often warns that a k-mesh, which is shifted off Γ, lacks the crystal's symmetry. For 107 bulk crystals with that warning, the HSE06 gaps were within 0.1 eV of VASP's. Its effect on the slabs is untested.", "warnings": ["Nothing tests how far the two crystals would react in time, or whether this interface could be grown. Other faces, endings or oxygen contents can give very different values."], "caution": "Some of these results are doubtful; see the notes after them.", "substrate": {"formula": "Tl2PtCl6", "space_group": "Fm-3m", "lattice_lengths_A": [9.698, 9.698, 9.698], "face": "(110)", "cells_in_the_ending": 1, "outer_planes_before_relaxing": "Cl₂, Tl₂PtCl₂ at 1.6 Å (the cut goes through a plane of Cl₄, and leaves it partly filled, with Cl₂)", "on_the_relaxed_bare_face": "each element's outermost atom lies at a depth of 0.0 Å for Cl, 1.6 Å for Pt and 1.7 Å for Tl", "hse06_gap_eV": 2.56, "r2scan_rvv10_gap_without_spin_orbit_coupling_eV": 1.67, "spin_orbit_coupling_included": true, "bare_ionisation_energy_eV": 7.73, "bare_electron_affinity_eV": 5.17}, "film": {"formula": "TaIr3", "space_group": "Pm-3m", "lattice_lengths_A": [3.886, 3.886, 3.886], "face": "(110)", "cells_in_the_ending": 1, "outer_planes_before_relaxing": "TaIr, Ir₂ at 1.4 Å, TaIr at 2.7 Å", "on_the_relaxed_bare_face": "each element's outermost atom lies at a depth of 0.0 Å for Ir and 0.0 Å for Ta", "note": "The lattice lengths are the unstrained crystal's, and the bare levels the strained film's.", "bare_work_function_eV": 4.08}, "fit": "3 cells of TaIr₃(110) on 1 of Tl₂PtCl₆(110), with [1-11] along [1-10], in 66.5 Å² and 114 atoms; the film is strained by +1.9% and +1.9% in the plane and −0.6% along its normal", "values": {"electron_barrier_eV": 0.27, "hole_barrier_eV": 2.3, "work_of_separation_J_per_m2": 1.59, "shortest_distance_across_A": 2.35, "interface_dipole_eV": -1.36}, "standard_errors": {"electron_barrier_eV": 0.2, "hole_barrier_eV": 0.2, "interface_dipole_eV": 0.2}, "definitions": {"electron_barrier_eV": "The substrate's conduction edge less the Fermi level.", "hole_barrier_eV": "The Fermi level less the substrate's valence edge.", "work_of_separation_J_per_m2": "The energy to part the interface into two relaxed slabs, with the film still strained.", "shortest_distance_across_A": "The shortest distance between an atom of the substrate and one of the film.", "interface_dipole_eV": "How far joining raises the film's levels against the substrate's, from where a common vacuum level puts them.", "standard_errors": "Rough allowances for tied endings, a field in a slab, charge in r²SCAN's bands or a semimetal's gap on the k-mesh. They aren't statistical, and leave out the method's own error."}, "search": ["the learned potential PET-MAD, with D3's dispersion, relaxed 32 placings of 2 pairs of endings, and has a work of separation of 1.80 J/m² for this one", "Tl₂PtCl₆ ends, before relaxing and in one cell of its face, in Cl₂, Tl₂PtCl₂ at 1.6 Å (the cut goes through a plane of Cl₄, and leaves it partly filled, with Cl₂)", "TaIr₃ ends, before relaxing and in one cell of its face, in TaIr, Ir₂ at 1.4 Å, TaIr at 2.7 Å"], "other_endings": ["in the same DFT with TaIr₃ ending in Ir₂, TaIr at 1.4 Å, Ir₂ at 2.7 Å, which ranks 0.11 J/m² behind: electron barrier 0.37 eV, hole barrier 2.19 eV, dipole −0.99 eV and work of separation 1.49 J/m², with a bare work function of 4.55 eV for TaIr₃ and Ir–Cl nearest across (its joined cell's furthest atom, of Cl, moved 2.75 Å; less sure, for charge in r²SCAN's own bands, a rearranged joined cell and the start of a reaction or of mixing)"], "bonding": "shortest distance across 2.35 Å (Ta–Cl, the film's atom first); contacts within 1.17 times their covalent radii and 0.7 Å of both atoms' shortest: Ta–Cl 4.5 per nm² at 2.35–2.46 Å, Ir–Cl 1.5 per nm² at 2.55 Å", "structure": {"cell_A": [[6.857, 0.0, 0.0], [0.0, 9.698, 0.0], [0.0, 0.0, 48.0]], "symbols": "Cl Cl Tl Tl Pt Cl Cl Cl Cl Cl Cl Tl Tl Pt Cl Cl Cl Cl Cl Cl Tl Tl Pt Cl Cl Cl Cl Cl Cl Tl Tl Pt Cl Cl Cl Cl Cl Cl Tl Tl Pt Cl Cl Cl Cl Cl Cl Tl Tl Pt Cl Cl Cl Cl Ir Ir Ta Ir Ir Ir Ta Ir Ir Ir Ta Ir Ir Ir Ta Ir Ir Ir Ta Ir Ir Ir Ta Ir Ir Ir Ta Ir Ir Ir Ta Ir Ir Ir Ta Ir Ir Ir Ta Ir Ir Ir Ta Ir Ir Ir Ta Ir Ir Ir Ta Ir Ir Ir Ta Ir Ir Ir Ta Ir", "substrate_atoms": 54, "positions_from_the_learned_potential_A": [[1.77, 4.83, 6.55], [5.08, 4.84, 6.55], [0.0, 7.18, 8.23], [0.01, 2.53, 8.25], [3.43, 4.85, 8.18], [3.43, 2.51, 8.21], [3.42, 7.18, 8.19], [5.07, 4.85, 9.85], [1.78, 4.85, 9.85], [5.2, 9.7, 10.03], [1.65, 0.0, 10.03], [3.43, 2.43, 11.67], [3.43, 7.27, 11.66], [6.86, 9.7, 11.68], [0.0, 7.37, 11.68], [6.86, 2.33, 11.67], [1.65, 0.0, 13.33], [5.21, 0.0, 13.33], [1.78, 4.85, 13.46], [5.07, 4.85, 13.46], [0.0, 7.27, 15.11], [0.0, 2.42, 15.11], [3.43, 4.85, 15.11], [3.43, 2.52, 15.11], [3.43, 7.18, 15.11], [5.07, 4.85, 16.76], [1.78, 4.85, 16.76], [5.21, 0.0, 16.89], [1.65, 0.0, 16.89], [3.43, 2.42, 18.54], [3.43, 7.27, 18.54], [0.0, 0.0, 18.54], [0.0, 7.37, 18.54], [0.0, 2.33, 18.54], [1.65, 0.0, 20.18], [5.21, 0.0, 20.18], [1.78, 4.85, 20.32], [5.07, 4.85, 20.32], [0.02, 7.3, 21.76], [6.83, 2.36, 21.73], [3.43, 4.84, 21.97], [3.39, 2.49, 21.89], [3.48, 7.17, 22.03], [5.11, 4.74, 23.62], [1.74, 4.9, 23.62], [5.33, 0.06, 24.42], [1.61, 9.35, 23.93], [3.11, 2.32, 24.93], [3.68, 7.07, 25.43], [0.31, 0.11, 25.79], [0.26, 6.75, 27.06], [4.87, 3.97, 27.09], [2.27, 0.03, 27.08], [5.86, 0.62, 27.64], [2.49, 2.84, 41.45], [0.14, 4.5, 41.45], [4.74, 3.68, 40.3], [0.17, 2.06, 40.19], [0.17, 4.48, 38.84], [2.45, 2.86, 38.84], [0.17, 2.06, 37.51], [4.74, 3.67, 37.5], [2.46, 2.87, 36.12], [0.17, 4.48, 36.13], [4.74, 3.67, 34.76], [0.17, 2.06, 34.76], [0.16, 4.48, 33.38], [2.45, 2.87, 33.38], [0.15, 2.05, 32.03], [4.73, 3.67, 32.04], [2.45, 2.83, 30.56], [0.13, 4.46, 30.57], [4.71, 3.73, 29.38], [0.16, 2.03, 29.41], [4.77, 6.08, 41.45], [2.43, 7.74, 41.45], [0.17, 6.91, 40.3], [2.46, 5.29, 40.19], [2.46, 7.71, 38.84], [4.74, 6.1, 38.84], [2.45, 5.29, 37.51], [0.17, 6.91, 37.5], [4.74, 6.1, 36.12], [2.46, 7.71, 36.13], [0.17, 6.91, 34.76], [2.46, 5.29, 34.76], [2.46, 7.71, 33.39], [4.74, 6.1, 33.38], [2.45, 5.29, 32.05], [0.18, 6.9, 32.04], [4.79, 6.11, 30.57], [2.46, 7.73, 30.58], [0.2, 6.87, 29.37], [2.46, 5.28, 29.51], [0.2, 9.31, 41.45], [4.71, 1.27, 41.45], [2.46, 0.44, 40.3], [4.74, 8.52, 40.19], [4.74, 1.25, 38.84], [0.17, 9.33, 38.84], [4.74, 8.52, 37.51], [2.45, 0.44, 37.5], [0.17, 9.33, 36.12], [4.74, 1.25, 36.13], [2.46, 0.44, 34.76], [4.74, 8.52, 34.76], [4.74, 1.25, 33.39], [0.17, 9.33, 33.39], [4.75, 8.54, 32.03], [2.46, 0.44, 32.05], [0.21, 9.29, 30.63], [4.7, 1.28, 30.63], [2.44, 0.42, 29.44], [4.77, 8.53, 29.43]], "relaxed_positions_A": [[1.77, 4.83, 6.55], [5.08, 4.84, 6.55], [0.0, 7.18, 8.23], [0.01, 2.53, 8.25], [3.43, 4.85, 8.18], [3.43, 2.51, 8.21], [3.42, 7.18, 8.19], [5.07, 4.85, 9.85], [1.78, 4.85, 9.85], [5.2, 9.7, 10.03], [1.65, 0.0, 10.03], [3.43, 2.43, 11.67], [3.43, 7.27, 11.66], [6.86, 9.7, 11.68], [0.0, 7.37, 11.68], [6.86, 2.33, 11.67], [1.65, 0.0, 13.33], [5.21, 0.0, 13.33], [1.78, 4.85, 13.46], [5.07, 4.85, 13.46], [0.0, 7.27, 15.11], [0.0, 2.42, 15.11], [3.43, 4.85, 15.11], [3.43, 2.52, 15.11], [3.43, 7.18, 15.11], [5.07, 4.85, 16.76], [1.78, 4.85, 16.76], [5.21, 0.0, 16.89], [1.65, 0.0, 16.89], [3.43, 2.42, 18.54], [3.43, 7.27, 18.54], [0.0, 0.0, 18.54], [0.0, 7.37, 18.54], [0.0, 2.33, 18.54], [1.65, 0.0, 20.18], [5.21, 0.0, 20.18], [1.78, 4.85, 20.32], [5.07, 4.85, 20.32], [0.04, 7.27, 21.84], [6.84, 2.38, 21.82], [3.43, 4.85, 21.98], [3.4, 2.48, 21.9], [3.49, 7.21, 22.01], [5.1, 4.79, 23.62], [1.77, 4.92, 23.65], [5.35, 0.15, 24.28], [1.66, 9.36, 23.82], [3.18, 2.33, 24.95], [3.65, 7.17, 25.31], [0.34, 0.19, 25.64], [0.25, 6.74, 26.93], [4.7, 4.1, 26.98], [2.3, 0.04, 26.92], [5.87, 0.74, 27.45], [2.45, 2.81, 41.36], [0.1, 4.47, 41.36], [4.7, 3.65, 40.21], [0.13, 2.03, 40.1], [0.13, 4.45, 38.75], [2.41, 2.84, 38.75], [0.13, 2.03, 37.42], [4.7, 3.64, 37.41], [2.41, 2.84, 36.03], [0.13, 4.45, 36.03], [4.7, 3.64, 34.67], [0.13, 2.03, 34.67], [0.13, 4.45, 33.3], [2.41, 2.83, 33.3], [0.12, 2.01, 31.94], [4.7, 3.64, 31.96], [2.42, 2.79, 30.5], [0.09, 4.45, 30.5], [4.67, 3.69, 29.29], [0.13, 2.03, 29.35], [4.73, 6.05, 41.36], [2.39, 7.71, 41.36], [0.13, 6.88, 40.21], [2.42, 5.26, 40.1], [2.42, 7.68, 38.75], [4.7, 6.07, 38.75], [2.41, 5.26, 37.42], [0.13, 6.88, 37.41], [4.7, 6.07, 36.03], [2.41, 7.68, 36.03], [0.13, 6.88, 34.67], [2.41, 5.26, 34.67], [2.41, 7.69, 33.3], [4.7, 6.07, 33.3], [2.41, 5.26, 31.98], [0.13, 6.87, 31.97], [4.75, 6.07, 30.49], [2.39, 7.72, 30.5], [0.16, 6.86, 29.27], [2.41, 5.27, 29.48], [0.16, 9.28, 41.36], [4.67, 1.24, 41.36], [2.42, 0.42, 40.21], [4.7, 8.49, 40.1], [4.7, 1.22, 38.75], [0.13, 9.3, 38.75], [4.7, 8.5, 37.42], [2.41, 0.41, 37.41], [0.13, 9.3, 36.03], [4.7, 1.22, 36.03], [2.41, 0.41, 34.67], [4.7, 8.49, 34.67], [4.7, 1.23, 33.31], [0.13, 9.3, 33.31], [4.71, 8.51, 31.96], [2.42, 0.42, 31.97], [0.16, 9.26, 30.53], [4.65, 1.25, 30.53], [2.4, 0.4, 29.36], [4.71, 8.49, 29.4]], "largest_force_eV_per_A": 0.024}, "notes_on_the_results": {"warnings": ["Tl₂PtCl₆'s bare levels, and so the dipole, are those of its partly filled plane, and may be far from a real surface's. So may the line-up, where the crystals hardly bond.", "The Fermi level has reached r²SCAN's own conduction band, whose carriers hold it back, so the barriers are less sure. The edges are read just behind the relaxed atoms.", "The joined cell has rearranged, moving an atom of Cl in Tl₂PtCl₆ by 3.2 Å, and another search could end elsewhere.", "The crystals have begun to react or mix, and the values include that. These atoms have lost at least half of their shortest bonds to their own crystal, and are bonded to the other: 2 Cl of Tl₂PtCl₆ (from Pt to Ta)."]}, "run_times": ["structure search with the learned potential PET-MAD and D3 (114 atoms): 260 s on 16 vCPUs (Intel Xeon).", "r²SCAN+rVV10 potentials and edges of a bulk crystal in our DFT code (9 atoms): 7 s on 16 vCPUs (AMD EPYC).", "HSE06 band edges of a bulk crystal in our DFT code (9 atoms): 12 s on 16 vCPUs (AMD EPYC).", "r²SCAN+rVV10 relaxation of a slab in our DFT code, 5 runs (54 to 114 atoms): 56 to 674 s each on 16 vCPUs (Intel Xeon).", "r²SCAN+rVV10 single point of a slab in our DFT code, 2 runs (114 atoms): 204 to 278 s each on 60 vCPUs (Intel Xeon).", "r²SCAN+rVV10 single point of a slab in our DFT code, 3 runs (54 to 60 atoms): 84 to 147 s each on 16 vCPUs (AMD EPYC, Intel Xeon)."]}